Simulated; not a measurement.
{"series": "Adsorption of H2S and the thiols, RSH, on Ru(0001), with a quarter layer of O in hcp hollows (2×2)", "what_changes": "the group R", "about": "These values are gathered from the members' own records, and the series may have further members that aren't given here. A pair of members is compared in the methods that have both. The methods disagree on it if two put it in opposite orders, each by more than any stated margin, and it's otherwise too close to tell if one is within that margin. Signs are counted likewise. A percentage is null where the mean size is within the margin. Agreement between methods doesn't show that they're right.", "quantities": [{"quantity": "adsorption energy, in eV", "methods_and_checks": ["Plane-wave PAW DFT, with one adsorbate in a periodic slab's cell. A learned potential proposed the poses, r²SCAN+rVV10 relaxed the best, and the other functionals took its lowest structure, which they relaxed again on metals and left as it was elsewhere, so another form may be lower in them. Each value is for the lowest structure found in which the adsorbate stays whole, counted from the clean slab and the free adsorbate, and is negative for binding. A member that reacted in every start, or in effect in its lowest structure, is missing. Reactions weren't searched for and no barrier was calculated, so a member with no remark on a lower product may be only metastable too. Members can also differ in their cell, as each one's coverage shows, and unlike surfaces in their slab's thickness and in how fully they're ended."], "members": [{"member": "H2S", "note": "1.0 per nm²; S bonded to the surface's Ru at 2.39 Å; its class is unchecked against measurements", "r²SCAN+rVV10": -1.41, "rev-vdW-DF2": -1.29, "vdW-DF2": -0.88, "RPBE": -0.63}, {"member": "MeSH", "note": "1.0 per nm²; S bonded to the surface's Ru at 2.39 Å, hydrogen-bonded; its class is unchecked against measurements", "r²SCAN+rVV10": -1.65, "rev-vdW-DF2": -1.5, "vdW-DF2": -1.08, "RPBE": -0.68}, {"member": "EtSH", "note": "1.0 per nm²; S bonded to the surface's Ru at 2.39 Å, hydrogen-bonded; its class is unchecked against measurements", "r²SCAN+rVV10": -1.71, "rev-vdW-DF2": -1.54, "vdW-DF2": -1.12}, {"member": "BuSH", "note": "1.0 per nm²; S bonded to the surface's Ru at 2.40 Å, hydrogen-bonded; its class is unchecked against measurements", "r²SCAN+rVV10": -1.92, "rev-vdW-DF2": -1.7, "vdW-DF2": -1.24}, {"member": "HexSH", "note": "1.0 per nm²; S bonded to the surface's Ru at 2.40 Å, hydrogen-bonded; its class is unchecked against measurements", "r²SCAN+rVV10": -2.22, "rev-vdW-DF2": -1.93, "vdW-DF2": -1.42}, {"member": "PhSH", "note": "1.0 per nm²; S bonded to the surface's Ru at 2.40 Å, hydrogen-bonded; the search also met a lower product of a reaction, at -2.68 eV in r²SCAN+rVV10; its class is unchecked against measurements", "r²SCAN+rVV10": -1.81, "rev-vdW-DF2": -1.6, "vdW-DF2": -1.17}], "agreement": {"margin": 0.05, "all methods": {"on_each_member's_sign": {"agree": 6, "disagree": 0}, "on_each_pair's_order": {"agree": 12, "disagree": 0, "too_close_to_tell": 3}}, "rev-vdW-DF2 against r²SCAN+rVV10": {"on_each_member's_sign": {"agree": 6, "disagree": 0}, "on_each_pair's_order": {"agree": 14, "disagree": 0, "too_close_to_tell": 1}, "mean_difference": 0.193, "mean_absolute_difference_as_percent_of_the_mean_size": 10.8, "mean_absolute_difference_in_changes_between_members_as_percent_of_their_mean_size": 22.2}, "vdW-DF2 against r²SCAN+rVV10": {"on_each_member's_sign": {"agree": 6, "disagree": 0}, "on_each_pair's_order": {"agree": 13, "disagree": 0, "too_close_to_tell": 2}, "mean_difference": 0.635, "mean_absolute_difference_as_percent_of_the_mean_size": 35.5, "mean_absolute_difference_in_changes_between_members_as_percent_of_their_mean_size": 34.9}, "RPBE against r²SCAN+rVV10": {"on_each_member's_sign": {"agree": 2, "disagree": 0}, "on_each_pair's_order": {"agree": 0, "disagree": 0, "too_close_to_tell": 1}, "mean_difference": 0.875, "mean_absolute_difference_as_percent_of_the_mean_size": 57.2, "mean_absolute_difference_in_changes_between_members_as_percent_of_their_mean_size": 79.2}}}]}